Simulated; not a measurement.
{"reaction": "MoH2(EtCp)2 + AlCl3 → MoH(EtCp)2Cl + AlHCl2", "what": "Exchange of ligands in the gas: H on Mo changes places with Cl on the Al of AlCl3.", "abbreviations": {"EtCp": "ethylcyclopentadienyl, C7H9"}, "about": "One reaction of two uncharged molecules in the gas. The first is a precursor for atomic layer or chemical vapour deposition, a fragment of one or the product of its earlier exchanges, and the other a co-reactant, etchant, by-product or radical that it may meet. Such reactions run where doses overlap, and are only analogues of those on a surface. The reaction was listed by rule, so the same pair may react faster in another way, and its molecules may never have been made. Each is taken as a monomer, though some, such as BH3 and many of Al's, dimerise. Formulas show which atoms are joined, and no multiple bonds.", "method": {"program": "PySCF 2.15.1, in Gaussian basis sets with density fitting. Elements beyond Kr have scalar-relativistic core potentials, and lighter ones no relativity.", "search": "The learned potential OrbMol-v2 searched each molecule's shapes, conformers and spins. It sought the path from random guesses with the bonds half made, and by drawing the free molecules together, and followed each saddle down on both sides. Isomers of one complex are taken to interconvert freely.", "structures": "The lowest few forms of each molecule and the lowest path's saddles were relaxed in ωB97X-D3(BJ), in def2-TZVP with def2-SVP on C and H. So were that path's intermediates, and the reactants' complex and the deepest one where the potential binds them by over 34 kJ/mol, in one whole spin. That functional also gave the harmonic vibrations (by finite differences), the dipoles, the Mayer bond orders and the Hirshfeld charges, whose free atoms are spherical, spin-restricted Hartree–Fock ones.", "energies": "Single points on those structures in def2-TZVPD, with no counterpoise correction. ωB97M-V is the main method, and each molecule has the spin that is lowest in it. Open shells are unrestricted, and so is a singlet saddle, pair's complex or molecule with a partly filled d shell, where ωB97X-D3(BJ) finds that lower. Those states were tested for stability only in that functional, from which the others start. The d⁰ molecules of Cr, Ru and Os were tested too, unless a doubt says otherwise, but are taken as open shells only where all four functionals prefer that by 8 kJ/mol or more, since exact exchange favours it. Other singlet molecules are restricted and untested. r²SCAN has no exact exchange, and usually puts barriers too low. Spin–orbit coupling is left out, but for the levels of free O, OH and halogen atoms, which are from separate first-order PBE0 runs in our DFT code.", "thermal_terms": "Ideal gases at 1 bar, of rigid rotors with unscaled harmonic vibrations, each in one conformer. The entropy of modes under about 100 cm⁻¹ is damped by Grimme's formula. All the methods share these terms.", "rates": "Transition-state theory from the free reactants over each saddle, with Eckart's tunnelling. That is in series with their meeting, as hard spheres 5 Å across, and with the products' parting, by detailed balance with such a meeting (or for a single product, with its falling apart at kT/h). They're forward rates, in the limit of high pressure, with any complex in a steady state. An error of 10 kJ/mol changes one eightfold at 300 °C. The shared entropies' error can be tenfold too, and isn't in the spread."}, "known_errors": ["Against measurements on small molecules, ωB97M-V missed three of our five marks. Its reaction enthalpies are off by 7 kJ/mol on average (8%) in 27 cases with no transition metal, which passed, and by 20 (24%) in 14 with one, which missed. Its 16 rates of abstraction are off threefold on average, which passed. Its 12 other rates are off twentyfold, and their changes between like cases by 106%, which missed. The worst are its only two of transition metals: Ti(NMe2)4 with NH3 is ten million times too slow, for no known reason, and Fe(CO)4 with H2, which changes spin, 20,000 times too fast. Its 20 activation energies are off by 7 kJ/mol (42%), which missed. In that order CCSD(T), which lacks that Ti case, is off by 6%, 16%, elevenfold, eightfold and 21%. Four more cases have no calculated rate. Nearly all the rates are of silanes and germanes, and none is of Mo, W, Ru, Rh or Ir, nor of an exchange between centres, a silylation, an addition to an oxo or a transfer of O.", "In 47 random cases with a rate, most of them small, a separate search from other random starts gave one over ten times higher in 1 (2%), by 300,000 times, and over ten times lower in 2.", "DFT refines only the potential's lowest saddle for a stage, unless that fails. "], "molecules": {"MoH2(EtCp)2": {"spin": "singlet", "reacting_bonds": ["Mo–H 1.67 Å, order 0.84"], "charges_e": ["Mo +0.35"], "dipole_D": 0.99, "symmetry_number": 1}, "AlCl3": {"spin": "singlet", "reacting_bonds": ["Al–Cl 2.07 Å, order 1.27"], "charges_e": ["Al +0.54"], "dipole_D": 0.0, "symmetry_number": 6}, "MoH(EtCp)2Cl": {"spin": "singlet", "reacting_bonds": ["Mo–Cl 2.46 Å, order 0.81"], "charges_e": ["Mo +0.43"], "dipole_D": 4.72, "symmetry_number": 1}, "AlHCl2": {"spin": "singlet", "reacting_bonds": ["Al–H 1.56 Å, order 0.96"], "charges_e": ["Al +0.54"], "dipole_D": 1.08, "symmetry_number": 2}}, "reaction_enthalpy_at_298_K_kJ_mol": {"ωB97M-V": 78.3, "PW6B95-D3(BJ)": 73.0, "PBE0-D3(BJ)": 79.3, "r²SCAN-D4": 81.7, "range": "8.7 kJ/mol, 11% of their mean size", "signs": "agree"}, "of_which_zero_point_kJ_mol": -0.9, "reaction_entropy_at_298_K_J_mol_K": 2.0, "ωB97M-V_reaction_free_energy_at_1_bar_kJ_mol": {"100 °C": 77.6, "200 °C": 77.4, "300 °C": 77.2, "400 °C": 77.1}, "paths": [{"whole_spin": "singlet", "tries": 224, "path": "The lowest that one search found. A lower one may exist.", "another_search": "Those tries were in two searches, of which the other gave a path that DFT didn't confirm whole.", "stages": [{"saddle_between": "the reactants' complex and the products' complex, by descents on the potential, whose saddle is like this one", "imaginary_mode_cm-1": "307i", "enthalpy_over_the_free_reactants_at_298_K_kJ_mol": {"ωB97M-V": 13.3, "PW6B95-D3(BJ)": 2.4, "PBE0-D3(BJ)": 9.8, "r²SCAN-D4": 15.1, "range": "12.7 kJ/mol, 125% of their mean size", "signs": "agree"}, "of_which_zero_point_kJ_mol": 2.5, "entropy_at_298_K_J_mol_K": -184.5, "parting": ["Mo–H 2.54 Å, order 0.18", "Al–Cl 2.19 Å, order 0.84"], "forming": ["Mo–Cl 3.08 Å, order 0.27", "Al–H 1.59 Å, order 0.75"], "charge_on_the_first_reactants_atoms_e": 0.46, "structure_Å": "Mo 0.00 0.00 0.00; C 3.27 -2.36 -0.80; H 4.07 -2.73 -1.45; H 3.45 -1.30 -0.58; H 3.33 -2.92 0.15; C 1.91 -2.56 -1.47; H 1.76 -3.63 -1.70; H 1.88 -2.03 -2.44; C 0.72 -2.13 -0.66; C -0.57 -1.81 -1.19; H -0.82 -1.79 -2.25; C -1.48 -1.65 -0.09; H -2.55 -1.48 -0.18; C -0.76 -1.80 1.12; H -1.14 -1.76 2.14; C 0.60 -2.08 0.75; H 1.42 -2.18 1.46; C 1.96 1.82 -3.01; H 2.87 2.26 -3.44; H 1.17 1.86 -3.77; H 2.17 0.76 -2.78; C 1.56 2.57 -1.74; H 2.38 2.57 -1.01; H 1.36 3.63 -1.99; C 0.32 2.05 -1.05; C -0.04 2.30 0.30; H 0.62 2.77 1.03; C -1.32 1.76 0.58; H -1.85 1.82 1.53; C -1.78 1.15 -0.63; H -2.76 0.70 -0.79; C -0.76 1.30 -1.64; H -0.82 0.99 -2.68; H 1.35 0.01 -0.93; H 0.16 0.38 2.51; Al 1.64 0.51 3.08; Cl 2.24 -1.30 4.04; Cl 2.75 0.69 1.21; Cl 1.89 2.29 4.22"}], "lowest_complexes_found": [{"what": "the reactants' complex", "enthalpy_over_the_free_reactants_at_298_K_kJ_mol": {"ωB97M-V": -149.5, "PW6B95-D3(BJ)": -159.9, "PBE0-D3(BJ)": -156.9, "r²SCAN-D4": -139.7, "range": "20.2 kJ/mol, 13% of their mean size", "signs": "agree"}, "entropy_at_298_K_J_mol_K": -187.4, "parting": ["Mo–H 1.68 Å, order 0.71", "Al–Cl 2.16 Å, order 1.04"], "forming": ["Mo–Cl 4.03 Å, order 0.00", "Al–H 1.96 Å, order 0.20"], "other_bonds_between_the_two": ["Mo–Al 2.73 Å, order 0.48", "H–Al 2.08 Å, order 0.14"], "charge_on_the_first_reactants_atoms_e": 0.52}]}], "rates": {"°C": [100, 200, 300, 400], "log10_rate_constant_cm3_per_molecule_and_s": {"ωB97M-V": [-20.5, -18.2, -17.4, -17.1], "PW6B95-D3(BJ)": [-19.7, -17.5, -16.5, -16.3], "PBE0-D3(BJ)": [-20.6, -18.3, -17.2, -16.8], "r²SCAN-D4": [-20.9, -18.6, -17.6, -17.2], "range": [1.2, 1.1, 1.1, 0.9]}, "ωB97M-V_log10_chance_per_collision": [-10.8, -8.6, -7.8, -7.6], "ωB97M-V_limited_at_300_°C_by": "a saddle", "ωB97M-V_tunnelling_factor_at_the_highest_saddle": [1.0, 1.0, 1.0, 1.0]}, "doubts": ["Some of these results are doubtful; see the notes after them."], "notes_on_the_results": {"doubts": ["At 100 °C and 1 bar a complex's free energy in ωB97M-V is 79 kJ/mol under both the free reactants' and the products'. So once collisions have cooled it the pair can be held there, and the products may come far more slowly than this rate, which counts only free reactants."]}, "run_times": ["search over shapes, conformers and spins, with the learned potential OrbMol-v2, 2 runs (35 atoms): 283 to 293 s each on 16 vCPUs (Intel Xeon).", "ωB97X-D3(BJ) relaxations and vibrations, and single points in four functionals, in PySCF, 2 runs (35 atoms): 4,807 to 11,143 s each on 16 vCPUs (AMD EPYC).", "search over shapes, conformers and spins, with the learned potential OrbMol-v2, 2 runs (4 atoms): 13 to 14 s each on 4 vCPUs (AMD EPYC).", "ωB97X-D3(BJ) relaxations and vibrations, and single points in four functionals, in PySCF, 2 runs (4 atoms): 53 to 68 s each on 4 vCPUs (AMD EPYC).", "search for a reaction's path, with the learned potential OrbMol-v2, 2 runs (39 atoms): 2,961 to 3,171 s each on 16 vCPUs (AMD EPYC, Intel Xeon).", "ωB97X-D3(BJ) single points along a path, and a saddle search from its top, in PySCF (39 atoms): 26,487 s on 32 vCPUs (Intel Xeon).", "ωB97X-D3(BJ) relaxation of a complex, its vibrations, and single points in four functionals, in PySCF (39 atoms): 11,970 s on 32 vCPUs (AMD EPYC).", "ωB97X-D3(BJ) saddle search and vibrations, and single points in four functionals, in PySCF (39 atoms): 9,470 s on 32 vCPUs (Intel Xeon)."]}